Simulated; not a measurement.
{"material": "P4/mbm Hf₃Si₂(110) on Cmc2₁ Sr₂Nb₂O₇(010)", "family": "metals on semiconductors and insulators", "design": {"substrate": "Sr2Nb2O7", "film": "Hf3Si2", "fit": 1}, "method": "One abrupt interface between two stoichiometric slabs in vacuum, at 0 K, with the film strained to the substrate. Indices are on the axes of each space group's standard setting. Each crystal was relaxed beforehand in r²SCAN+rVV10 in VASP. The learned potential PET-MAD ranked its faces and endings, and with D3 chose the arrangement, and but for magnetic metals and some other magnets set the film's thinning and inner displacements and each slab's far face, which DFT holds as they are. r²SCAN+rVV10 in our DFT code (PAW, 480 eV, dipole correction) relaxed up to 6 Å on each side of the interface, and the same atoms of each slab alone, for up to three pairs of endings. The values are those of the pair with the highest work of separation less the cost of its two cuts, which is the potential's less what the bare slabs gain in DFT. Band edges are those of the unstrained bulk crystals in HSE06, plus any spin–orbit shift, lined up by the atoms' potentials in each slab's middle, and followed to the interface along any field there. The spin–orbit shifts of Sr₂Nb₂O₇ are from r²SCAN in VASP. For Sr₂Nb₂O₇, VASP's first run ended with a residual of over 0.02 in its density, so the shifts are a second's, which left the kinetic energy's density unmixed.", "check_against_measurements": {"summary": "The barriers were compared with published measurements on 249 pairs, whatever face was measured and with a pair's two barriers related by its measured gap, and were 0.45 eV off for electrons and 0.53 for holes (root mean square), with the largest misses on wide gaps. Their differences between two substrates under one metal beat predicting none, though for electrons only narrowly without the gaps of over 5 eV, but those between two metals on one substrate didn't: they were 0.44 eV off against 0.38, though 70% of those measured at 0.2 eV or more had the right sign. The works were compared with those of 62 pairs, mostly from liquid drops on ceramics or glass and then raised by 28% (the median by which the solid metals' calculated surface energies exceed their liquids' measured surface tensions), and were 0.76 J/m² too high on average, most of all on nitrides, SiC and diamond, and their differences were worse than predicting none (1.04 against 0.54 J/m²). The dipole is unchecked. Where two metals' barriers were calculated to differ by 0.65 eV or more, the measured difference was typically a third of that, so a ranking of metals is the calculation's, and may not hold in real contacts. The 25 electron barriers that were calculated at 0.6 eV or less, with 1.5 eV or more for holes, were 0.5 eV too low on average. About a fifth of the library was added after this comparison: most of its magnets, ordered alloys and semimetals, every crystal of over 24 atoms, and those with Pr, Nd or a noble gas. Eleven electron barriers with those metals, seven of them Cr's, were then 0.77 eV off, or 0.43 without Cr on BN, which was 2.2 eV too low. Three more were stopped unfinished.", "properties": {"electron barrier": {"bar": "missed, with an error in a change of substrate of 0.63 eV, against a bar of 0.40 and 1.31 for predicting no change", "least_change_taken_as_resolved": "0.65 eV"}, "hole barrier": {"bar": "missed, with an error in a change of substrate of 0.80 eV, against a bar of 0.40 and 1.71 for predicting no change", "least_change_taken_as_resolved": "0.8 eV"}}, "failed": {"a barrier's change between two metals on one substrate": "an error of 0.44 eV, against a bar of 0.40 and 0.38 for predicting no change", "work of separation": "an error in a change of 1.04 J/m², against a bar of 0.45 and 0.54 for predicting no change"}}, "known_limit": "Against measurements of liquid metals on crystals with a gap, this method's works of separation did worse than predicting no change. They are those of ideal, clean faces, and can be many times the measured ones, above all on diamond, SiC and nitrides. Our DFT code often warns that a k-mesh, which is shifted off Γ, lacks the crystal's symmetry. For 107 bulk crystals with that warning, the HSE06 gaps were within 0.1 eV of VASP's. Its effect on the slabs is untested.", "warnings": ["Nothing tests how far the two crystals would react in time, or whether this interface could be grown. Other faces, endings or oxygen contents can give very different values."], "caution": "Some of these results are doubtful; see the notes after them.", "substrate": {"formula": "Sr2Nb2O7", "space_group": "Cmc2_1", "lattice_lengths_A": [3.961, 26.652, 5.713], "face": "(010)", "cells_in_the_ending": 1, "outer_planes_before_relaxing": "SrO, O at 0.4 Å, Nb at 1.4 Å, O at 1.7 Å", "on_the_relaxed_bare_face": "each element's outermost atom lies at a depth of 0.0 Å for O, 0.7 Å for Sr and 1.3 Å for Nb", "hse06_gap_eV": 4.16, "r2scan_rvv10_gap_without_spin_orbit_coupling_eV": 3.18, "spin_orbit_coupling_included": true, "bare_ionisation_energy_eV": 7.71, "bare_electron_affinity_eV": 3.55}, "film": {"formula": "Hf3Si2", "space_group": "P4/mbm", "lattice_lengths_A": [6.986, 6.986, 3.644], "face": "(110)", "cells_in_the_ending": 1, "outer_planes_before_relaxing": "Hf, Hf₂ at 0.8 Å, Hf at 1.5 Å, Si at 2.0 Å", "on_the_relaxed_bare_face": "each element's outermost atom lies at a depth of 0.0 Å for Hf and 2.0 Å for Si", "note": "The lattice lengths are the unstrained crystal's, and the bare levels the strained film's.", "bare_work_function_eV": 4.18}, "fit": "2 cells of Hf₃Si₂(110) on 3 of Sr₂Nb₂O₇(010), with [001] along [10-1], in 67.9 Å² and 192 atoms; the film is strained by −0.9% and −4.9% in the plane and +2.3% along its normal", "values": {"electron_barrier_eV": 0.08, "hole_barrier_eV": 4.08, "work_of_separation_J_per_m2": 2.49, "shortest_distance_across_A": 1.97, "interface_dipole_eV": 0.55}, "standard_errors": {"electron_barrier_eV": 0.2, "hole_barrier_eV": 0.2, "interface_dipole_eV": 0.2}, "definitions": {"electron_barrier_eV": "The substrate's conduction edge less the Fermi level.", "hole_barrier_eV": "The Fermi level less the substrate's valence edge.", "work_of_separation_J_per_m2": "The energy to part the interface into two relaxed slabs, with the film still strained.", "shortest_distance_across_A": "The shortest distance between an atom of the substrate and one of the film.", "interface_dipole_eV": "How far joining raises the film's levels against the substrate's, from where a common vacuum level puts them.", "standard_errors": "Rough allowances for tied endings, a field in a slab, charge in r²SCAN's bands or a semimetal's gap on the k-mesh. They aren't statistical, and leave out the method's own error."}, "search": ["the learned potential PET-MAD, with D3's dispersion, relaxed 30 placings of 3 pairs of endings, and has a work of separation of 2.58 J/m² for this one", "Sr₂Nb₂O₇ ends, before relaxing and in one cell of its face, in SrO, O at 0.4 Å, Nb at 1.4 Å, O at 1.7 Å", "Hf₃Si₂ ends, before relaxing and in one cell of its face, in Hf, Hf₂ at 0.8 Å, Hf at 1.5 Å, Si at 2.0 Å"], "other_endings": null, "bonding": "shortest distance across 1.97 Å (Hf–O, the film's atom first); contacts within 1.17 times their covalent radii and 0.7 Å of both atoms' shortest: Hf–O 19.1 per nm² at 1.97–2.37 Å, Hf–Sr 1.5 per nm² at 3.88 Å", "structure": {"cell_A": [[3.961, 5.713, 0.0], [-7.922, 5.713, 0.0], [0.0, 0.0, 53.76]], "symbols": "O Sr O Nb O O O Nb Sr O O O O Sr Nb O O O Nb O Sr O O Sr O Nb O O O Nb Sr O O O O Sr Nb O O O Nb O Sr O O Sr O Nb O O O Nb Sr O O O O Sr Nb O O O Nb O Sr O O Sr O Nb O O O Nb Sr O O O O Sr Nb O O O Nb O Sr O O Sr O Nb O O O Nb Sr O O O O Sr Nb O O O Nb O Sr O O Sr O Nb O O O Nb Sr O O O O Sr Nb O O O Nb O Sr O Si Hf Hf Si Si Si Hf Hf Hf Hf Si Hf Hf Si Si Si Hf Hf Hf Hf Si Hf Hf Si Si Si Hf Hf Hf Hf Si Hf Hf Si Si Si Hf Hf Hf Hf Si Hf Hf Si Si Si Hf Hf Hf Hf Si Hf Hf Si Si Si Hf Hf Hf Hf", "substrate_atoms": 132, "positions_from_the_learned_potential_A": [[-3.96, 6.76, 6.84], [-1.98, 8.12, 7.53], [-3.96, 9.6, 7.22], [-3.96, 11.17, 8.12], [-1.98, 5.67, 8.5], [-3.96, 7.46, 9.52], [-3.96, 10.32, 10.07], [-3.95, 8.59, 10.98], [-1.98, 5.73, 11.13], [-1.98, 8.71, 11.21], [-3.96, 7.14, 12.32], [-3.96, 9.99, 12.74], [-1.98, 5.86, 13.83], [-1.98, 8.59, 13.91], [-3.96, 5.72, 14.08], [-3.96, 7.45, 15.0], [-3.96, 10.27, 15.5], [-1.98, 8.6, 16.56], [-3.96, 8.4, 16.86], [-3.96, 6.89, 17.87], [-5.94, 5.35, 18.03], [-3.96, 3.9, 18.27], [-1.98, 6.76, 20.11], [-3.96, 8.21, 20.36], [-1.98, 9.75, 20.51], [-5.94, 5.55, 21.53], [-3.96, 5.74, 21.83], [-1.98, 7.41, 22.88], [-5.94, 4.6, 23.38], [-1.98, 8.58, 24.3], [-0.0, 5.73, 24.48], [-3.96, 8.71, 24.55], [-1.98, 7.14, 25.65], [-1.98, 9.99, 26.06], [-0.01, 5.85, 27.26], [-3.95, 8.76, 27.26], [-1.98, 5.84, 27.27], [-2.02, 7.55, 28.34], [-5.93, 4.61, 28.85], [-3.92, 3.13, 30.23], [-1.96, 8.73, 30.21], [-1.92, 6.83, 30.66], [-7.71, 5.89, 30.37], [-5.63, 4.59, 31.67], [0.0, 1.04, 6.84], [-5.94, 8.12, 7.53], [0.0, 3.89, 7.22], [0.0, 5.46, 8.12], [-5.94, 5.67, 8.5], [0.0, 1.75, 9.52], [0.0, 4.61, 10.07], [0.01, 2.88, 10.98], [-5.94, 5.73, 11.13], [1.98, 2.99, 11.21], [0.0, 1.42, 12.32], [0.0, 4.28, 12.74], [-5.94, 5.86, 13.83], [1.98, 2.87, 13.91], [0.0, 0.01, 14.08], [0.0, 1.74, 15.0], [0.0, 4.56, 15.5], [1.98, 2.88, 16.56], [0.0, 2.69, 16.86], [0.0, 1.18, 17.87], [1.98, 5.35, 18.03], [-3.96, 9.61, 18.27], [-5.94, 6.76, 20.11], [0.0, 2.5, 20.36], [1.98, 4.04, 20.51], [1.98, 5.55, 21.53], [0.0, 0.03, 21.83], [-5.94, 7.41, 22.88], [1.98, 4.6, 23.38], [1.98, 2.86, 24.3], [-3.96, 5.73, 24.48], [0.0, 3.0, 24.55], [-5.94, 7.14, 25.65], [1.98, 4.28, 26.06], [-3.96, 5.86, 27.23], [-0.03, 2.97, 27.24], [-5.94, 5.85, 27.27], [-5.81, 7.44, 28.59], [2.0, 4.54, 28.83], [-3.93, 8.93, 30.18], [2.02, 3.02, 30.19], [-5.65, 7.19, 31.35], [-0.03, 5.56, 29.93], [1.19, 4.14, 32.12], [0.0, 6.76, 6.84], [-1.98, 2.41, 7.53], [-3.96, 3.89, 7.22], [-3.96, 5.46, 8.12], [1.98, 5.67, 8.5], [0.0, 7.46, 9.52], [-3.96, 4.61, 10.07], [-3.95, 2.88, 10.98], [1.99, 5.73, 11.13], [-1.98, 2.99, 11.21], [0.0, 7.14, 12.32], [-3.96, 4.28, 12.74], [1.98, 5.86, 13.83], [-1.98, 2.87, 13.91], [0.0, 5.72, 14.08], [0.0, 7.45, 15.0], [-3.96, 4.56, 15.5], [-1.98, 2.88, 16.56], [0.0, 8.4, 16.86], [0.0, 6.89, 17.87], [-1.98, 5.35, 18.03], [-0.0, 3.9, 18.27], [1.98, 6.76, 20.11], [0.0, 8.21, 20.36], [-1.98, 4.04, 20.51], [-1.98, 5.55, 21.53], [0.0, 5.74, 21.83], [-1.98, 1.7, 22.88], [-1.98, 4.6, 23.38], [-1.98, 2.86, 24.3], [-0.0, 0.02, 24.48], [-3.96, 3.0, 24.55], [1.98, 7.14, 25.65], [-1.98, 4.28, 26.06], [0.01, 0.22, 27.28], [-3.96, 3.0, 27.23], [1.99, 5.84, 27.29], [-2.08, 1.72, 28.47], [-1.99, 4.5, 28.78], [0.03, 2.81, 30.02], [-1.94, 2.8, 30.24], [1.9, 6.62, 30.94], [-3.97, 5.88, 29.84], [-1.84, 4.44, 31.57], [-2.76, 5.05, 46.92], [-0.38, 5.48, 45.78], [-3.17, 7.48, 45.78], [0.25, 2.89, 45.72], [-5.78, 7.21, 45.71], [-2.76, 5.05, 44.53], [2.18, 3.62, 43.99], [-4.74, 6.47, 43.23], [-0.79, 3.63, 43.23], [-1.77, 6.48, 42.49], [1.2, 2.2, 41.95], [-4.36, 8.35, 40.73], [0.82, 4.61, 40.73], [-3.73, 5.76, 40.73], [-1.8, 4.35, 40.73], [1.2, 2.2, 39.48], [-1.77, 6.48, 38.98], [-0.78, 3.62, 38.2], [-4.74, 6.48, 38.2], [2.18, 3.62, 37.46], [-2.76, 5.04, 36.95], [-0.43, 5.51, 35.65], [-3.13, 7.46, 35.69], [0.25, 2.95, 35.69], [-5.74, 7.22, 35.69], [-2.85, 5.02, 34.53], [2.21, 3.66, 33.93], [-4.95, 6.41, 33.09], [-0.66, 3.66, 33.14], [-1.91, 6.49, 32.61], [-0.78, 7.91, 46.92], [-2.36, 2.63, 45.78], [-5.15, 4.62, 45.78], [2.23, 5.75, 45.72], [-3.8, 10.07, 45.71], [-0.78, 7.91, 44.53], [0.2, 0.77, 43.99], [-2.76, 9.33, 43.23], [1.19, 6.48, 43.23], [-3.75, 3.62, 42.49], [3.18, 5.05, 41.95], [-6.34, 5.49, 40.73], [-1.16, 1.76, 40.73], [-1.75, 8.61, 40.73], [0.18, 7.21, 40.73], [3.18, 5.05, 39.48], [-3.75, 3.62, 38.98], [1.2, 6.48, 38.2], [-2.76, 9.34, 38.2], [0.2, 0.78, 37.44], [-0.77, 7.91, 36.93], [-2.35, 2.63, 35.67], [-5.15, 4.6, 35.73], [2.17, 5.74, 35.7], [-3.8, 10.04, 35.74], [-0.73, 7.94, 34.44], [0.16, 0.75, 34.14], [-2.76, 9.39, 33.22], [1.4, 6.53, 32.9], [-3.75, 3.65, 32.41]], "relaxed_positions_A": [[-3.96, 6.76, 6.84], [-1.98, 8.12, 7.53], [-3.96, 9.6, 7.22], [-3.96, 11.17, 8.12], [-1.98, 5.67, 8.5], [-3.96, 7.46, 9.52], [-3.96, 10.32, 10.07], [-3.95, 8.59, 10.98], [-1.98, 5.73, 11.13], [-1.98, 8.71, 11.21], [-3.96, 7.14, 12.32], [-3.96, 9.99, 12.74], [-1.98, 5.86, 13.83], [-1.98, 8.59, 13.91], [-3.96, 5.72, 14.08], [-3.96, 7.45, 15.0], [-3.96, 10.27, 15.5], [-1.98, 8.6, 16.56], [-3.96, 8.4, 16.86], [-3.96, 6.89, 17.87], [-5.94, 5.35, 18.03], [-3.96, 3.9, 18.27], [-1.98, 6.76, 20.11], [-3.96, 8.21, 20.36], [-1.98, 9.75, 20.51], [-5.94, 5.55, 21.53], [-3.96, 5.74, 21.83], [-1.98, 7.41, 22.88], [-5.94, 4.6, 23.38], [-1.98, 8.58, 24.3], [0.0, 5.73, 24.48], [-3.96, 8.71, 24.55], [-1.98, 7.14, 25.65], [-1.98, 9.99, 26.06], [-0.01, 5.82, 27.26], [-3.92, 8.74, 27.24], [-1.96, 5.85, 27.27], [-2.0, 7.52, 28.36], [-5.88, 4.66, 28.86], [-3.91, 3.24, 30.26], [-1.97, 8.74, 30.24], [-1.85, 6.85, 30.7], [-7.73, 5.86, 30.36], [-5.61, 4.65, 31.71], [0.0, 1.04, 6.84], [-5.94, 8.12, 7.53], [0.0, 3.89, 7.22], [0.0, 5.46, 8.12], [-5.94, 5.67, 8.5], [0.0, 1.75, 9.52], [0.0, 4.61, 10.07], [0.01, 2.88, 10.98], [-5.94, 5.73, 11.13], [1.98, 2.99, 11.21], [0.0, 1.42, 12.32], [0.0, 4.28, 12.74], [-5.94, 5.86, 13.83], [1.98, 2.87, 13.91], [0.0, 0.01, 14.08], [0.0, 1.74, 15.0], [0.0, 4.56, 15.5], [1.98, 2.88, 16.56], [0.0, 2.69, 16.86], [0.0, 1.18, 17.87], [1.98, 5.35, 18.03], [-3.96, 9.61, 18.27], [-5.94, 6.76, 20.11], [0.0, 2.5, 20.36], [1.98, 4.04, 20.51], [1.98, 5.55, 21.53], [0.0, 0.03, 21.83], [-5.94, 7.41, 22.88], [1.98, 4.6, 23.38], [1.98, 2.86, 24.3], [-3.96, 5.73, 24.48], [0.0, 3.0, 24.55], [-5.94, 7.14, 25.65], [1.98, 4.28, 26.06], [-3.95, 5.86, 27.22], [-0.06, 2.97, 27.24], [-5.95, 5.85, 27.27], [-5.83, 7.46, 28.53], [2.0, 4.58, 28.87], [-3.89, 8.94, 30.03], [2.03, 2.99, 30.09], [-5.64, 7.28, 31.35], [-0.04, 5.51, 29.96], [1.13, 4.31, 32.24], [0.0, 6.76, 6.84], [-1.98, 2.41, 7.53], [-3.96, 3.89, 7.22], [-3.96, 5.46, 8.12], [1.98, 5.67, 8.5], [0.0, 7.46, 9.52], [-3.96, 4.61, 10.07], [-3.95, 2.88, 10.98], [1.99, 5.73, 11.13], [-1.98, 2.99, 11.21], [0.0, 7.14, 12.32], [-3.96, 4.28, 12.74], [1.98, 5.86, 13.83], [-1.98, 2.87, 13.91], [0.0, 5.72, 14.08], [0.0, 7.45, 15.0], [-3.96, 4.56, 15.5], [-1.98, 2.88, 16.56], [0.0, 8.4, 16.86], [0.0, 6.89, 17.87], [-1.98, 5.35, 18.03], [0.0, 3.9, 18.27], [1.98, 6.76, 20.11], [0.0, 8.21, 20.36], [-1.98, 4.04, 20.51], [-1.98, 5.55, 21.53], [0.0, 5.74, 21.83], [-1.98, 1.7, 22.88], [-1.98, 4.6, 23.38], [-1.98, 2.86, 24.3], [0.0, 0.02, 24.48], [-3.96, 3.0, 24.55], [1.98, 7.14, 25.65], [-1.98, 4.28, 26.06], [0.01, 0.2, 27.29], [-3.95, 3.03, 27.28], [1.99, 5.85, 27.28], [-2.08, 1.73, 28.46], [-2.0, 4.52, 28.78], [0.02, 2.83, 30.02], [-1.95, 2.75, 30.3], [1.88, 6.61, 30.96], [-3.93, 5.92, 29.84], [-1.85, 4.43, 31.6], [-2.78, 5.09, 47.0], [-0.39, 5.52, 45.86], [-3.18, 7.52, 45.87], [0.24, 2.93, 45.8], [-5.79, 7.25, 45.8], [-2.78, 5.09, 44.61], [2.17, 3.66, 44.08], [-4.75, 6.51, 43.31], [-0.8, 3.67, 43.31], [-1.79, 6.52, 42.57], [1.18, 2.23, 42.03], [-4.37, 8.39, 40.81], [0.8, 4.65, 40.81], [-3.75, 5.79, 40.81], [-1.81, 4.39, 40.81], [1.19, 2.23, 39.56], [-1.79, 6.52, 39.06], [-0.8, 3.66, 38.28], [-4.76, 6.52, 38.28], [2.17, 3.66, 37.52], [-2.78, 5.09, 37.02], [-0.45, 5.56, 35.74], [-3.13, 7.5, 35.72], [0.24, 2.99, 35.74], [-5.73, 7.26, 35.76], [-2.86, 5.06, 34.57], [2.21, 3.68, 33.93], [-4.97, 6.45, 33.11], [-0.68, 3.71, 33.22], [-1.92, 6.56, 32.65], [-0.8, 7.95, 47.0], [-2.37, 2.67, 45.86], [-5.16, 4.66, 45.87], [2.22, 5.78, 45.8], [-3.81, 10.11, 45.8], [-0.8, 7.95, 44.61], [0.19, 0.81, 44.08], [-2.77, 9.37, 43.31], [1.18, 6.52, 43.31], [-3.77, 3.66, 42.57], [3.17, 5.09, 42.03], [-6.35, 5.53, 40.81], [-1.18, 1.79, 40.81], [-1.77, 8.65, 40.81], [0.17, 7.25, 40.81], [3.17, 5.09, 39.56], [-3.77, 3.66, 39.06], [1.19, 6.52, 38.28], [-2.78, 9.38, 38.28], [0.19, 0.81, 37.49], [-0.79, 7.95, 37.0], [-2.35, 2.67, 35.75], [-5.18, 4.65, 35.78], [2.15, 5.77, 35.74], [-3.82, 10.07, 35.78], [-0.72, 7.99, 34.49], [0.16, 0.8, 34.18], [-2.72, 9.45, 33.29], [1.36, 6.5, 32.97], [-3.74, 3.73, 32.42]], "largest_force_eV_per_A": 0.041}, "notes_on_the_results": {"warnings": ["The Fermi level has reached r²SCAN's own conduction band, whose carriers hold it back, so the barriers are less sure. The edges are read just behind the relaxed atoms.", "The joined cell has rearranged, moving an atom of Sr in Sr₂Nb₂O₇ by 1.6 Å, and another search could end elsewhere.", "The crystals have begun to react or mix, and the values include that. These atoms have lost at least half of their shortest bonds to their own crystal, and are bonded to the other: 1 O of Sr₂Nb₂O₇ (from Nb to Hf).", "The comparison with measurements had no search of the whole zone, and took every spin–orbit shift from r²SCAN, so it doesn't test how the edges of Sr₂Nb₂O₇ are found here."], "why_null": "Values of other_endings that aren't known to be sound are left out."}, "run_times": ["structure search with the learned potential PET-MAD and D3 (192 atoms): 515 s on 16 vCPUs (AMD EPYC).", "r²SCAN+rVV10 potentials and edges of a bulk crystal in our DFT code (22 atoms): 8 s on 16 vCPUs (AMD EPYC).", "HSE06 band edges of a bulk crystal in our DFT code (22 atoms): 18 s on 60 vCPUs (AMD EPYC).", "r²SCAN+rVV10 relaxation of a slab in our DFT code, 5 runs (60 to 192 atoms): 55 to 1,336 s each on 16 vCPUs (AMD EPYC, Intel Xeon).", "r²SCAN+rVV10 single point of a slab in our DFT code, 2 runs (192 atoms): 485 to 530 s each on 60 vCPUs (Intel Xeon).", "r²SCAN+rVV10 single point of a slab in our DFT code, 3 runs (60 to 132 atoms): 118 to 321 s each on 16 vCPUs (AMD EPYC, Intel Xeon).", "HSE06 band edges of Sr₂Nb₂O₇, at listed points and over the zone, in our DFT code (22 atoms): 27 s on 16 vCPUs (AMD EPYC)."]}